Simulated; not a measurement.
{"reaction": "Nb((CH3)3CN)(N(CH3)2)3 + Si2H6 → Nb(SiH3NC(CH3)3)(N(CH3)2)3(SiH3)", "what": "Addition in the gas: the Si–SiH3 bond of Si2H6 adds across Nb=(CH3)3CN, with SiH3 going to Nb.", "abbreviations": {"(CH3)3CN": "tert-butylimido, bound by N"}, "about": "One reaction of two uncharged molecules in the gas. The first is a precursor for atomic layer or chemical vapour deposition, a fragment of one or the product of its earlier exchanges, and the other a co-reactant, etchant, by-product or radical that it may meet. Such reactions run where doses overlap, and are only analogues of those on a surface. The reaction was listed by rule, so the same pair may react faster in another way, and its molecules may never have been made. Each is taken as a monomer, though some, such as BH3 and many of Al's, dimerise. Formulas show which atoms are joined, and no multiple bonds.", "method": {"program": "PySCF 2.15.1, in Gaussian basis sets with density fitting. Elements beyond Kr have scalar-relativistic core potentials, and lighter ones no relativity.", "search": "The learned potential OrbMol-v2 searched each molecule's shapes, conformers and spins. It sought the path from random guesses with the bonds half made, and by drawing the free molecules together, and followed each saddle down on both sides. Isomers of one complex are taken to interconvert freely.", "structures": "The lowest few forms of each molecule and the lowest path's saddles were relaxed in ωB97X-D3(BJ), in def2-TZVP with def2-SVP on C and H. So were that path's intermediates, and the reactants' complex and the deepest one where the potential binds them by over 34 kJ/mol, in one whole spin. That functional also gave the harmonic vibrations (by finite differences), the dipoles, the Mayer bond orders and the Hirshfeld charges, whose free atoms are spherical, spin-restricted Hartree–Fock ones.", "energies": "Single points on those structures in def2-TZVPD, with no counterpoise correction. ωB97M-V is the main method, and each molecule has the spin that is lowest in it. Open shells are unrestricted, and so is a singlet saddle, pair's complex or molecule with a partly filled d shell, where ωB97X-D3(BJ) finds that lower. Those states were tested for stability only in that functional, from which the others start. The d⁰ molecules of Cr, Ru and Os were tested too, unless a doubt says otherwise, but are taken as open shells only where all four functionals prefer that by 8 kJ/mol or more, since exact exchange favours it. Other singlet molecules are restricted and untested. r²SCAN has no exact exchange, and usually puts barriers too low. Spin–orbit coupling is left out, but for the levels of free O, OH and halogen atoms, which are from separate first-order PBE0 runs in our DFT code.", "thermal_terms": "Ideal gases at 1 bar, of rigid rotors with unscaled harmonic vibrations, each in one conformer. The entropy of modes under about 100 cm⁻¹ is damped by Grimme's formula. All the methods share these terms.", "rates": "Transition-state theory from the free reactants over each saddle, with Eckart's tunnelling. That is in series with their meeting, as hard spheres 5 Å across, and with the products' parting, by detailed balance with such a meeting (or for a single product, with its falling apart at kT/h). They're forward rates, in the limit of high pressure, with any complex in a steady state. An error of 10 kJ/mol changes one eightfold at 300 °C. The shared entropies' error can be tenfold too, and isn't in the spread."}, "known_errors": ["Against measurements on small molecules, ωB97M-V missed three of our five marks. Its reaction enthalpies are off by 7 kJ/mol on average (8%) in 27 cases with no transition metal, which passed, and by 20 (24%) in 14 with one, which missed. Its 16 rates of abstraction are off threefold on average, which passed. Its 12 other rates are off twentyfold, and their changes between like cases by 106%, which missed. The worst are its only two of transition metals: Ti(NMe2)4 with NH3 is ten million times too slow, for no known reason, and Fe(CO)4 with H2, which changes spin, 20,000 times too fast. Its 20 activation energies are off by 7 kJ/mol (42%), which missed. In that order CCSD(T), which lacks that Ti case, is off by 6%, 16%, elevenfold, eightfold and 21%. Four more cases have no calculated rate. Nearly all the rates are of silanes and germanes, and none is of Mo, W, Ru, Rh or Ir, nor of an exchange between centres, a silylation, an addition to an oxo or a transfer of O.", "In 47 random cases with a rate, most of them small, a separate search from other random starts gave one over ten times higher in 1 (2%), by 300,000 times, and over ten times lower in 2.", "DFT refines only the potential's lowest saddle for a stage, unless that fails. "], "molecules": {"Nb((CH3)3CN)(N(CH3)2)3": {"spin": "singlet", "charges_e": ["Nb +0.78"], "dipole_D": 0.88, "symmetry_number": 3}, "Si2H6": {"spin": "singlet", "reacting_bonds": ["Si–Si 2.33 Å, order 0.95"], "charges_e": ["Si +0.20"], "dipole_D": 0.0, "symmetry_number": 6}, "Nb(SiH3NC(CH3)3)(N(CH3)2)3(SiH3)": {"spin": "singlet", "reacting_bonds": ["Nb–Si 2.61 Å, order 0.97", "Si–N 1.73 Å, order 0.98"], "charges_e": ["Nb +0.71", "Si +0.29"], "dipole_D": 3.96, "symmetry_number": 1}}, "the_parted_bond_in_the_product": "Si–Si 4.22 Å, order 0.00", "reaction_enthalpy_at_298_K_kJ_mol": {"ωB97M-V": -12.1, "PW6B95-D3(BJ)": -15.7, "PBE0-D3(BJ)": -3.9, "r²SCAN-D4": -2.1, "range": "13.6 kJ/mol, 161% of their mean size", "signs": "agree"}, "of_which_zero_point_kJ_mol": 15.5, "reaction_entropy_at_298_K_J_mol_K": -199.6, "ωB97M-V_reaction_free_energy_at_1_bar_kJ_mol": {"100 °C": 62.0, "200 °C": 81.2, "300 °C": 100.1, "400 °C": 118.6}, "paths": [{"whole_spin": "singlet", "tries": 224, "path": "The lowest found. A lower one may exist.", "stages": [{"saddle_between": "the reactants' complex and the product, by descents in DFT", "imaginary_mode_cm-1": "229i", "enthalpy_over_the_free_reactants_at_298_K_kJ_mol": {"ωB97M-V": 82.0, "PW6B95-D3(BJ)": 67.3, "PBE0-D3(BJ)": 68.4, "r²SCAN-D4": 71.1, "range": "14.7 kJ/mol, 20% of their mean size", "signs": "agree"}, "of_which_zero_point_kJ_mol": 12.5, "entropy_at_298_K_J_mol_K": -208.1, "parting": ["Si–Si 2.56 Å, order 0.61"], "forming": ["Nb–Si 2.75 Å, order 0.53", "Si–N 1.86 Å, order 0.69"], "other_bonds_between_the_two": ["Nb–Si 2.90 Å, order 0.26"], "charge_on_the_first_reactants_atoms_e": 0.28, "structure_Å": "Nb 0.00 0.00 0.00; C -0.08 2.75 -2.05; H 0.02 3.64 -2.70; H 0.13 3.06 -1.01; H -1.12 2.40 -2.11; C 0.89 1.66 -2.51; C 0.62 1.38 -4.00; H -0.40 1.00 -4.13; H 1.33 0.65 -4.41; H 0.72 2.31 -4.57; C 2.33 2.14 -2.29; H 2.50 2.36 -1.23; H 2.52 3.06 -2.87; H 3.06 1.38 -2.61; N 0.67 0.43 -1.70; C -2.58 -1.03 1.08; H -3.60 -0.61 1.06; H -2.07 -0.62 1.97; H -2.65 -2.13 1.20; N -1.85 -0.67 -0.13; C -2.52 -1.12 -1.34; H -1.94 -0.84 -2.23; H -2.64 -2.22 -1.34; H -3.52 -0.67 -1.42; C 1.15 -0.75 2.66; H 0.07 -0.66 2.86; H 1.45 -1.79 2.85; H 1.68 -0.10 3.39; N 1.45 -0.35 1.30; C 2.87 -0.39 1.00; H 3.05 -0.14 -0.06; H 3.43 0.34 1.62; H 3.30 -1.39 1.19; C -1.88 2.29 0.85; H -2.33 2.42 1.85; H -2.55 1.68 0.24; H -1.82 3.30 0.39; N -0.56 1.68 0.95; C 0.31 2.50 1.78; H 0.45 3.51 1.34; H -0.12 2.64 2.79; H 1.30 2.03 1.88; Si 0.54 -2.67 -0.32; H 1.87 -3.18 0.11; H -0.11 -3.68 -1.20; H -0.27 -2.71 0.96; Si 1.22 -1.23 -2.33; H 0.15 -1.56 -3.32; H 1.86 -2.62 -2.18; H 2.43 -0.66 -3.01"}]}], "rates": {"°C": [100, 200, 300, 400], "log10_rate_constant_cm3_per_molecule_and_s": {"ωB97M-V": [-28.7, -26.0, -24.3, -23.0], "PW6B95-D3(BJ)": [-26.6, -24.4, -22.9, -21.8], "PBE0-D3(BJ)": [-26.8, -24.5, -23.0, -21.9], "r²SCAN-D4": [-27.2, -24.8, -23.3, -22.1], "range": [2.1, 1.6, 1.4, 1.2]}, "ωB97M-V_log10_chance_per_collision": [-19.2, -16.6, -14.8, -13.6], "ωB97M-V_limited_at_300_°C_by": "a saddle", "ωB97M-V_tunnelling_factor_at_the_highest_saddle": [1.0, 1.0, 1.0, 1.0]}, "doubts": ["A single product has to lose its energy in collisions, so at a reactor's low pressure the rate can be far lower, or the product may fall apart in another way."], "run_times": ["search over shapes, conformers and spins, with the learned potential OrbMol-v2, 2 runs (42 to 50 atoms): 233 to 373 s each on 16 vCPUs (AMD EPYC).", "ωB97X-D3(BJ) relaxations and vibrations, and single points in four functionals, in PySCF, 3 runs (42 to 50 atoms): 8,097 to 18,540 s each on 32 vCPUs (AMD EPYC, Intel Xeon).", "search over shapes, conformers and spins, with the learned potential OrbMol-v2 (8 atoms): 16 s on 4 vCPUs (Intel Xeon).", "ωB97X-D3(BJ) relaxations and vibrations, and single points in four functionals, in PySCF (8 atoms): 60 s on 4 vCPUs (AMD EPYC).", "search for a reaction's path, with the learned potential OrbMol-v2 (50 atoms): 4,386 s on 16 vCPUs (AMD EPYC).", "ωB97X-D3(BJ) saddle search and vibrations, and single points in four functionals, in PySCF (50 atoms): 45,220 s on 32 vCPUs (Intel Xeon).", "search for a reaction's path, with the learned potential OrbMol-v2 (50 atoms): 3,176 s on 32 vCPUs (AMD EPYC).", "search for forms with the ligands in other places, with the learned potential OrbMol-v2 (50 atoms): 158 s on 4 vCPUs (AMD EPYC)."]}